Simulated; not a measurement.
{"reaction": "Sn(N(CH3)2)4 + Al(CH3)3 → Sn(N(CH3)2)3(CH3) + Al(N(CH3)2)(CH3)2", "what": "Exchange of ligands in the gas: N(CH3)2 on Sn changes places with CH3 on the Al of Al(CH3)3.", "about": "One reaction of two uncharged molecules in the gas. The first is a precursor for atomic layer or chemical vapour deposition, a fragment of one or the product of its earlier exchanges, and the other a co-reactant, etchant, by-product or radical that it may meet. Such reactions run where doses overlap, and are only analogues of those on a surface. The reaction was listed by rule, so the same pair may react faster in another way, and its molecules may never have been made. Each is taken as a monomer, though some, such as BH3 and many of Al's, dimerise. Formulas show which atoms are joined, and no multiple bonds.", "method": {"program": "PySCF 2.15.1, in Gaussian basis sets with density fitting. Elements beyond Kr have scalar-relativistic core potentials, and lighter ones no relativity.", "search": "The learned potential OrbMol-v2 searched each molecule's shapes, conformers and spins. It sought the path from random guesses with the bonds half made, and by drawing the free molecules together, and followed each saddle down on both sides. Isomers of one complex are taken to interconvert freely.", "structures": "The lowest few forms of each molecule and the lowest path's saddles were relaxed in ωB97X-D3(BJ), in def2-TZVP with def2-SVP on C and H. So were that path's intermediates, and the reactants' complex and the deepest one where the potential binds them by over 34 kJ/mol, in one whole spin. That functional also gave the harmonic vibrations (by finite differences), the dipoles, the Mayer bond orders and the Hirshfeld charges, whose free atoms are spherical, spin-restricted Hartree–Fock ones.", "energies": "Single points on those structures in def2-TZVPD, with no counterpoise correction. ωB97M-V is the main method, and each molecule has the spin that is lowest in it. Open shells are unrestricted, and so is a singlet saddle, pair's complex or molecule with a partly filled d shell, where ωB97X-D3(BJ) finds that lower. Those states were tested for stability only in that functional, from which the others start. The d⁰ molecules of Cr, Ru and Os were tested too, unless a doubt says otherwise, but are taken as open shells only where all four functionals prefer that by 8 kJ/mol or more, since exact exchange favours it. Other singlet molecules are restricted and untested. r²SCAN has no exact exchange, and usually puts barriers too low. Spin–orbit coupling is left out, but for the levels of free O, OH and halogen atoms, which are from separate first-order PBE0 runs in our DFT code.", "thermal_terms": "Ideal gases at 1 bar, of rigid rotors with unscaled harmonic vibrations, each in one conformer. The entropy of modes under about 100 cm⁻¹ is damped by Grimme's formula. All the methods share these terms.", "rates": "Transition-state theory from the free reactants over each saddle, with Eckart's tunnelling. That is in series with their meeting, as hard spheres 5 Å across, and with the products' parting, by detailed balance with such a meeting (or for a single product, with its falling apart at kT/h). They're forward rates, in the limit of high pressure, with any complex in a steady state. An error of 10 kJ/mol changes one eightfold at 300 °C. The shared entropies' error can be tenfold too, and isn't in the spread."}, "known_errors": ["Against measurements on small molecules, ωB97M-V missed three of our five marks. Its reaction enthalpies are off by 7 kJ/mol on average (8%) in 27 cases with no transition metal, which passed, and by 20 (24%) in 14 with one, which missed. Its 16 rates of abstraction are off threefold on average, which passed. Its 12 other rates are off twentyfold, and their changes between like cases by 106%, which missed. The worst are its only two of transition metals: Ti(NMe2)4 with NH3 is ten million times too slow, for no known reason, and Fe(CO)4 with H2, which changes spin, 20,000 times too fast. Its 20 activation energies are off by 7 kJ/mol (42%), which missed. In that order CCSD(T), which lacks that Ti case, is off by 6%, 16%, elevenfold, eightfold and 21%. Four more cases have no calculated rate. Nearly all the rates are of silanes and germanes, and none is of Mo, W, Ru, Rh or Ir, nor of an exchange between centres, a silylation, an addition to an oxo or a transfer of O.", "In 47 random cases with a rate, most of them small, a separate search from other random starts gave one over ten times higher in 1 (2%), by 300,000 times, and over ten times lower in 2.", "DFT refines only the potential's lowest saddle for a stage, unless that fails. "], "molecules": {"Sn(N(CH3)2)4": {"spin": "singlet", "reacting_bonds": ["Sn–N 2.01 Å, order 0.87"], "charges_e": ["Sn +0.66"], "dipole_D": 0.01, "symmetry_number": 4}, "Al(CH3)3": {"spin": "singlet", "reacting_bonds": ["Al–C 1.96 Å, order 1.05"], "dipole_D": 0.01, "symmetry_number": 6}, "Sn(N(CH3)2)3(CH3)": {"spin": "singlet", "reacting_bonds": ["Sn–C 2.12 Å, order 1.09"], "charges_e": ["Sn +0.63"], "dipole_D": 1.09, "symmetry_number": 1}, "Al(N(CH3)2)(CH3)2": {"spin": "singlet", "reacting_bonds": ["Al–N 1.78 Å, order 1.14"], "charges_e": ["Al +0.57"], "dipole_D": 0.17, "symmetry_number": 2}}, "reaction_enthalpy_at_298_K_kJ_mol": {"ωB97M-V": -80.4, "PW6B95-D3(BJ)": -81.3, "PBE0-D3(BJ)": -81.1, "r²SCAN-D4": -82.5, "range": "2.1 kJ/mol, 3% of their mean size", "signs": "agree"}, "of_which_zero_point_kJ_mol": 4.8, "reaction_entropy_at_298_K_J_mol_K": 14.0, "ωB97M-V_reaction_free_energy_at_1_bar_kJ_mol": {"100 °C": -86.1, "200 °C": -88.1, "300 °C": -90.3, "400 °C": -92.5}, "paths": [{"whole_spin": "singlet", "tries": 112, "path": "The lowest found. A lower one may exist.", "stages": [{"saddle_between": "the reactants' complex and the products' complex, by descents on the potential, whose saddle is like this one", "imaginary_mode_cm-1": "38i", "enthalpy_over_the_free_reactants_at_298_K_kJ_mol": {"ωB97M-V": -62.1, "PW6B95-D3(BJ)": -65.4, "PBE0-D3(BJ)": -55.9, "r²SCAN-D4": -58.7, "range": "9.5 kJ/mol, 16% of their mean size", "signs": "agree"}, "of_which_zero_point_kJ_mol": 13.0, "entropy_at_298_K_J_mol_K": -212.9, "parting": ["Sn–N 2.66 Å, order 0.20", "Al–C 2.46 Å, order 0.24"], "forming": ["Sn–C 2.17 Å, order 0.95", "Al–N 1.84 Å, order 0.81"], "charge_on_the_first_reactants_atoms_e": -0.1, "structure_Å": "Sn 0.00 0.00 0.00; C -0.87 -0.28 -2.89; H -0.86 -1.25 -3.43; H -1.53 0.40 -3.47; H 0.15 0.13 -2.94; N -1.31 -0.42 -1.52; C -2.59 -1.07 -1.44; H -2.59 -2.07 -1.90; H -3.39 -0.48 -1.95; H -2.92 -1.20 -0.39; C 2.87 -0.67 2.04; H 3.34 -0.91 3.02; H 3.51 0.09 1.57; H 2.89 -1.56 1.41; N 1.50 -0.18 2.19; C 1.49 1.11 2.89; H 2.00 1.06 3.87; H 0.46 1.44 3.07; H 1.97 1.89 2.27; C -0.70 2.80 0.64; H -1.67 2.82 0.08; H -0.91 2.41 1.65; H -0.37 3.84 0.75; N 0.32 2.01 -0.03; C 0.60 2.56 -1.34; H 1.37 1.96 -1.86; H -0.29 2.59 -2.00; H 0.99 3.59 -1.25; C 1.46 -2.10 -1.62; H 1.63 -1.91 -2.71; H 2.19 -2.87 -1.31; H 0.45 -2.52 -1.52; N 1.60 -0.90 -0.83; C 2.83 -0.18 -1.07; H 2.86 0.74 -0.47; H 2.95 0.10 -2.14; H 3.72 -0.79 -0.80; Al 0.37 -1.49 2.84; C -1.44 -0.41 1.57; H -1.23 0.06 2.55; H -2.35 0.11 1.22; H -1.74 -1.46 1.70; C -0.31 -1.34 4.66; H 0.40 -1.81 5.37; H -1.27 -1.86 4.79; H -0.44 -0.30 5.00; C 0.47 -3.20 1.91; H -0.45 -3.79 2.04; H 0.65 -3.10 0.83; H 1.30 -3.81 2.31"}], "lowest_complexes_found": [{"what": "the products' complex", "enthalpy_over_the_free_reactants_at_298_K_kJ_mol": {"ωB97M-V": -209.9, "PW6B95-D3(BJ)": -209.0, "PBE0-D3(BJ)": -204.9, "r²SCAN-D4": -209.7, "range": "5.0 kJ/mol, 2% of their mean size", "signs": "agree"}, "entropy_at_298_K_J_mol_K": -225.9, "parting": ["Sn–N 2.40 Å, order 0.39", "Al–C 4.03 Å, order 0.00"], "forming": ["Sn–C 2.13 Å, order 1.16", "Al–N 1.91 Å, order 0.67"], "other_bonds_between_the_two": ["N–Al 1.96 Å, order 0.58"], "charge_on_the_first_reactants_atoms_e": 0.11}, {"what": "the reactants' complex", "enthalpy_over_the_free_reactants_at_298_K_kJ_mol": {"ωB97M-V": -113.7, "PW6B95-D3(BJ)": -112.9, "PBE0-D3(BJ)": -107.2, "r²SCAN-D4": -109.5, "range": "6.5 kJ/mol, 6% of their mean size", "signs": "agree"}, "entropy_at_298_K_J_mol_K": -206.0, "parting": ["Sn–N 2.10 Å, order 0.67", "Al–C 1.99 Å, order 1.02"], "forming": ["Sn–C 3.42 Å, order 0.08", "Al–N 2.02 Å, order 0.45"], "charge_on_the_first_reactants_atoms_e": 0.32}]}], "rates": {"°C": [100, 200, 300, 400], "log10_rate_constant_cm3_per_molecule_and_s": {"ωB97M-V": [-9.6, -10.3, -11.1, -11.7], "PW6B95-D3(BJ)": [-9.6, -10.0, -10.8, -11.4], "PBE0-D3(BJ)": [-9.9, -10.9, -11.7, -12.2], "r²SCAN-D4": [-9.7, -10.6, -11.4, -12.0], "range": [0.3, 0.9, 0.9, 0.8]}, "ωB97M-V_log10_chance_per_collision": [-0.1, -0.8, -1.7, -2.3], "ωB97M-V_limited_at_300_°C_by": "a saddle", "ωB97M-V_tunnelling_factor_at_the_highest_saddle": [1.0, 1.0, 1.0, 1.0]}, "doubts": ["Some of these results are doubtful; see the notes after them."], "notes_on_the_results": {"doubts": ["Its highest saddle lies below the free reactants in electronic energy, where transition-state theory overstates the rate. No barrier was sought on the way into the complex before it."]}, "run_times": ["search over shapes, conformers and spins, with the learned potential OrbMol-v2, 2 runs (32 to 37 atoms): 178 to 261 s each on 16 vCPUs (AMD EPYC).", "ωB97X-D3(BJ) relaxations and vibrations, and single points in four functionals, in PySCF, 2 runs (32 to 37 atoms): 3,197 to 5,681 s each on 16 vCPUs (AMD EPYC).", "search over shapes, conformers and spins, with the learned potential OrbMol-v2, 2 runs (13 to 18 atoms): 26 to 38 s each on 4 vCPUs (AMD EPYC).", "ωB97X-D3(BJ) relaxations and vibrations, and single points in four functionals, in PySCF (13 atoms): 320 s on 4 vCPUs (AMD EPYC).", "ωB97X-D3(BJ) relaxations and vibrations, and single points in four functionals, in PySCF (18 atoms): 494 s on 8 vCPUs (Intel Xeon).", "search for a reaction's path, with the learned potential OrbMol-v2 (50 atoms): 5,652 s on 16 vCPUs (AMD EPYC).", "ωB97X-D3(BJ) saddle search and vibrations, and single points in four functionals, in PySCF (50 atoms): 27,029 s on 32 vCPUs (AMD EPYC).", "ωB97X-D3(BJ) relaxation of a complex, its vibrations, and single points in four functionals, in PySCF, 2 runs (50 atoms): 12,523 to 12,872 s each on 32 vCPUs (AMD EPYC)."]}